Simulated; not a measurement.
{"material": "amorphous Al₅₆Mg₂₅Si₁₁Ti₈ oxide", "family": "silicate, aluminate and oxynitride glasses", "design": {"Al": 56, "Mg": 25, "Sr": 0, "La": 0, "Y": 0, "Sc": 0, "Ta": 0, "Ti": 8, "nitrogen": 0}, "nominal_atomic_percent": {"Al": 22.67, "Mg": 10.12, "Si": 4.45, "Ti": 3.24, "O": 59.51}, "method": "One small cell of this glass, which a learned potential quenched from the melt. r²SCAN in the DFT code relaxed the atoms without spin, in a cell whose volume the potential had set, and HSE06 was run on the result. A gap lies between a cell's highest filled and lowest empty levels at Γ, so tail and defect states count. The formation energy is from the elements' crystals and O₂ and N₂ molecules, with no correction. The quench is many orders of magnitude faster than any real melt's, and the glass has no hydrogen or pores, so a deposited film may be denser or lighter. This composition may crystallise or unmix when it is really melted.", "check_against_measurements": "None of these values has been checked against measurements.", "atoms_in_the_cell": {"Al": 18, "Mg": 8, "O": 47, "Si": 3, "Ti": 3}, "shows_crystalline_order": false, "formation_energy_ev_per_atom": -3.047, "r2scan_gap_ev": 2.829, "hse06_gap_ev": 4.125, "relaxation": {"converged": true, "steps": 8, "energy_change_ev": -0.135, "largest_force_left_ev_per_angstrom": 0.022}, "structure_from_the_learned_potential": {"cubic_cell_side_angstrom": 9.805, "positions_angstrom": {"Al": [[4.403, 9.018, 0.3], [4.298, 2.51, 9.171], [6.722, 1.014, 7.673], [4.99, 3.636, 6.768], [6.735, 7.482, 5.542], [4.511, 6.129, 8.922], [8.509, 9.504, 5.372], [1.859, 2.488, 1.811], [9.514, 4.856, 1.373], [1.832, 0.004, 6.147], [0.888, 7.288, 4.522], [2.169, 4.821, 9.553], [8.659, 7.4, 8.106], [9.079, 2.544, 5.668], [1.811, 2.751, 7.117], [4.0, 1.772, 4.27], [5.631, 9.028, 3.201], [9.102, 0.916, 2.537]], "Mg": [[9.372, 0.515, 8.353], [6.218, 1.324, 0.959], [1.624, 7.175, 7.603], [1.526, 4.196, 4.01], [4.299, 4.101, 1.938], [6.753, 4.04, 9.152], [0.898, 8.772, 1.256], [7.567, 8.572, 0.611]], "O": [[8.198, 1.019, 6.614], [8.856, 9.096, 1.923], [1.109, 3.841, 8.38], [9.795, 5.759, 4.475], [0.453, 8.797, 5.432], [6.982, 8.838, 4.391], [2.207, 6.772, 5.583], [8.687, 4.345, 9.631], [7.114, 6.005, 4.802], [5.455, 4.987, 8.037], [5.243, 0.962, 3.263], [1.13, 1.138, 7.325], [7.464, 7.068, 9.264], [5.822, 3.967, 3.09], [9.668, 5.998, 7.644], [4.399, 7.665, 3.369], [3.493, 2.909, 7.59], [2.916, 0.773, 5.104], [2.828, 3.266, 0.459], [5.338, 2.531, 5.272], [3.048, 2.74, 3.111], [8.6, 3.508, 7.167], [5.463, 3.166, 0.556], [7.62, 1.869, 2.231], [0.99, 3.163, 5.611], [0.609, 3.629, 2.302], [4.222, 4.817, 5.676], [5.961, 2.556, 7.922], [5.797, 8.972, 1.42], [3.021, 5.437, 3.314], [1.478, 7.669, 2.924], [8.139, 3.629, 4.522], [7.989, 8.111, 6.591], [4.739, 7.917, 8.706], [2.857, 5.908, 8.377], [7.5, 0.557, 9.216], [4.411, 0.85, 9.658], [1.131, 5.753, 0.798], [4.063, 5.841, 0.854], [2.899, 8.402, 0.906], [2.892, 8.763, 7.149], [8.26, 5.385, 2.439], [0.909, 1.033, 1.672], [5.491, 9.797, 7.014], [0.176, 8.476, 8.683], [9.029, 1.124, 4.338], [5.026, 7.469, 6.085]], "Si": [[8.283, 5.24, 4.032], [4.499, 8.583, 7.191], [9.409, 4.468, 8.146]], "Ti": [[3.047, 6.961, 2.131], [6.609, 2.628, 3.722], [3.812, 6.285, 4.874]]}}, "structure_relaxed_by_dft": {"cubic_cell_side_angstrom": 9.805, "positions_angstrom": {"Al": [[4.431, 9.033, 0.305], [4.279, 2.52, 9.199], [6.706, 1.016, 7.66], [4.982, 3.617, 6.795], [6.727, 7.486, 5.528], [4.512, 6.151, 8.958], [8.509, 9.495, 5.362], [1.861, 2.514, 1.841], [9.483, 4.823, 1.345], [1.822, 9.79, 6.138], [0.9, 7.278, 4.505], [2.086, 4.78, 9.505], [8.631, 7.363, 8.095], [9.083, 2.527, 5.634], [1.811, 2.719, 7.075], [3.997, 1.79, 4.297], [5.663, 9.086, 3.197], [9.105, 0.92, 2.524]], "Mg": [[9.355, 0.462, 8.325], [6.266, 1.343, 0.899], [1.589, 7.173, 7.673], [1.531, 4.225, 4.006], [4.31, 4.143, 1.933], [6.723, 4.072, 9.181], [0.962, 8.805, 1.347], [7.589, 8.52, 0.621]], "O": [[8.177, 1.0, 6.592], [8.893, 9.092, 1.912], [1.082, 3.794, 8.339], [9.769, 5.78, 4.444], [0.456, 8.775, 5.412], [6.995, 8.841, 4.382], [2.189, 6.738, 5.604], [8.66, 4.278, 9.596], [7.087, 6.003, 4.778], [5.433, 4.996, 8.047], [5.249, 0.996, 3.3], [1.106, 1.119, 7.306], [7.461, 7.024, 9.271], [5.853, 3.96, 3.087], [9.634, 5.958, 7.641], [4.448, 7.732, 3.435], [3.478, 2.895, 7.611], [2.89, 0.807, 5.121], [2.825, 3.311, 0.478], [5.327, 2.557, 5.296], [3.066, 2.785, 3.127], [8.585, 3.493, 7.11], [5.447, 3.181, 0.572], [7.61, 1.846, 2.238], [0.996, 3.158, 5.576], [0.601, 3.643, 2.319], [4.124, 4.785, 5.73], [5.957, 2.561, 7.952], [5.833, 9.006, 1.422], [3.059, 5.485, 3.333], [1.546, 7.665, 2.932], [8.15, 3.623, 4.475], [7.982, 8.092, 6.576], [4.749, 7.936, 8.705], [2.858, 5.907, 8.429], [7.499, 0.521, 9.186], [4.431, 0.863, 9.666], [1.045, 5.719, 0.707], [4.193, 5.947, 0.92], [2.938, 8.437, 0.954], [2.883, 8.742, 7.136], [8.236, 5.394, 2.402], [0.931, 1.05, 1.686], [5.466, 0.002, 6.983], [0.17, 8.432, 8.605], [9.066, 1.108, 4.332], [5.02, 7.443, 6.101]], "Si": [[8.268, 5.24, 4.0], [4.497, 8.585, 7.189], [9.382, 4.425, 8.115]], "Ti": [[3.185, 7.04, 2.196], [6.612, 2.623, 3.716], [3.796, 6.253, 4.932]]}}, "run_times": ["a learned potential's quench at 7 K/ps in LAMMPS, 4 melts to a run, 4 runs (398 to 402 atoms): 4,124 to 4,198 s each on 4 vCPUs (AMD EPYC).", "a learned potential's quench of 6 small cells in LAMMPS (79 atoms): 219 s on 4 vCPUs (AMD EPYC).", "r²SCAN relaxation, 6 runs (79 atoms): 30 to 58 s each on 16 vCPUs (AMD EPYC, Intel Xeon).", "r²SCAN single point, 6 runs (79 atoms): 7 to 17 s each on 16 vCPUs (AMD EPYC, Intel Xeon).", "HSE06 single point, 6 runs (79 atoms): 14 to 39 s each on 16 vCPUs (AMD EPYC, Intel Xeon)."]}